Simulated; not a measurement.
{"material": "P-3m1 Ta₂C(10-10) on Pnna BiNbO₄(110)", "family": "metals on semiconductors and insulators", "design": {"substrate": "BiNbO4", "film": "Ta2C", "fit": 1}, "method": "One abrupt interface between two stoichiometric slabs in vacuum, at 0 K, with the film strained to the substrate. Indices are on the axes of each space group's standard setting. Each crystal was relaxed beforehand in r²SCAN+rVV10 in VASP. The learned potential PET-MAD ranked its faces and endings, and with D3 chose the arrangement, and but for magnetic metals and some other magnets set the film's thinning and inner displacements and each slab's far face, which DFT holds as they are. r²SCAN+rVV10 in our DFT code (PAW, 480 eV, dipole correction) relaxed up to 6 Å on each side of the interface, and the same atoms of each slab alone, for up to three pairs of endings. The values are those of the pair with the highest work of separation less the cost of its two cuts, which is the potential's less what the bare slabs gain in DFT. Band edges are those of the unstrained bulk crystals in HSE06, plus any spin–orbit shift, lined up by the atoms' potentials in each slab's middle, and followed to the interface along any field there. The spin–orbit shifts of BiNbO₄ are HSE06's own, on that build. They're how far the whole zone's edges move, against the mean potential, when the coupling is turned on.", "check_against_measurements": {"summary": "The barriers were compared with published measurements on 249 pairs, whatever face was measured and with a pair's two barriers related by its measured gap, and were 0.45 eV off for electrons and 0.53 for holes (root mean square), with the largest misses on wide gaps. Their differences between two substrates under one metal beat predicting none, though for electrons only narrowly without the gaps of over 5 eV, but those between two metals on one substrate didn't: they were 0.44 eV off against 0.38, though 70% of those measured at 0.2 eV or more had the right sign. The works were compared with those of 62 pairs, mostly from liquid drops on ceramics or glass and then raised by 28% (the median by which the solid metals' calculated surface energies exceed their liquids' measured surface tensions), and were 0.76 J/m² too high on average, most of all on nitrides, SiC and diamond, and their differences were worse than predicting none (1.04 against 0.54 J/m²). The dipole is unchecked. Where two metals' barriers were calculated to differ by 0.65 eV or more, the measured difference was typically a third of that, so a ranking of metals is the calculation's, and may not hold in real contacts. The 25 electron barriers that were calculated at 0.6 eV or less, with 1.5 eV or more for holes, were 0.5 eV too low on average. About a fifth of the library was added after this comparison: most of its magnets, ordered alloys and semimetals, every crystal of over 24 atoms, and those with Pr, Nd or a noble gas. Eleven electron barriers with those metals, seven of them Cr's, were then 0.77 eV off, or 0.43 without Cr on BN, which was 2.2 eV too low. Three more were stopped unfinished.", "properties": {"electron barrier": {"bar": "missed, with an error in a change of substrate of 0.63 eV, against a bar of 0.40 and 1.31 for predicting no change", "least_change_taken_as_resolved": "0.65 eV"}, "hole barrier": {"bar": "missed, with an error in a change of substrate of 0.80 eV, against a bar of 0.40 and 1.71 for predicting no change", "least_change_taken_as_resolved": "0.8 eV"}}, "failed": {"a barrier's change between two metals on one substrate": "an error of 0.44 eV, against a bar of 0.40 and 0.38 for predicting no change", "work of separation": "an error in a change of 1.04 J/m², against a bar of 0.45 and 0.54 for predicting no change"}}, "known_limit": "Against measurements of liquid metals on crystals with a gap, this method's works of separation did worse than predicting no change. They are those of ideal, clean faces, and can be many times the measured ones, above all on diamond, SiC and nitrides.", "warnings": ["Nothing tests how far the two crystals would react in time, or whether this interface could be grown. Other faces, endings or oxygen contents can give very different values."], "caution": "Some of these results are doubtful; see the notes after them.", "substrate": {"formula": "BiNbO4", "space_group": "Pnna", "lattice_lengths_A": [5.681, 11.672, 4.98], "face": "(110)", "cells_in_the_ending": 1, "outer_planes_before_relaxing": "O, O at 0.3 Å, Nb at 0.8 Å, O₂ at 1.2 Å (the cut goes through a plane of NbO₂, and leaves it partly filled, with O)", "on_the_relaxed_bare_face": "each element's outermost atom lies at a depth of 0.0 Å for O, 1.4 Å for Nb and 1.9 Å for Bi", "hse06_gap_eV": 4.03, "r2scan_rvv10_gap_without_spin_orbit_coupling_eV": 3.42, "spin_orbit_coupling_included": true, "bare_ionisation_energy_eV": 8.17, "bare_electron_affinity_eV": 4.14}, "film": {"formula": "Ta2C", "space_group": "P-3m1", "lattice_lengths_A": [3.103, 3.103, 4.935], "face": "(10-10)", "cells_in_the_ending": 1, "outer_planes_before_relaxing": "Ta, C at 0.9 Å, Ta at 1.8 Å, Ta at 2.7 Å", "on_the_relaxed_bare_face": "each element's outermost atom lies at a depth of 0.0 Å for Ta and 0.5 Å for C", "note": "The lattice lengths are the unstrained crystal's, and the bare levels the strained film's.", "bare_work_function_eV": 3.61}, "fit": "4 cells of Ta₂C(10-10) on 1 of BiNbO₄(110), with [0001] along [001], in 64.6 Å² and 156 atoms; the film is strained by +4.6% and +0.9% in the plane and −1.8% along its normal", "values": {"electron_barrier_eV": 0.51, "hole_barrier_eV": 3.52, "work_of_separation_J_per_m2": 3.84, "shortest_distance_across_A": 1.92, "interface_dipole_eV": -1.05}, "standard_errors": {"work_of_separation_J_per_m2": 0.05, "electron_barrier_eV": 0.13, "hole_barrier_eV": 0.13, "interface_dipole_eV": 0.62, "shortest_distance_across_A": 0.04}, "definitions": {"electron_barrier_eV": "The substrate's conduction edge less the Fermi level.", "hole_barrier_eV": "The Fermi level less the substrate's valence edge.", "work_of_separation_J_per_m2": "The energy to part the interface into two relaxed slabs, with the film still strained.", "shortest_distance_across_A": "The shortest distance between an atom of the substrate and one of the film.", "interface_dipole_eV": "How far joining raises the film's levels against the substrate's, from where a common vacuum level puts them.", "standard_errors": "Rough allowances for tied endings, a field in a slab, charge in r²SCAN's bands or a semimetal's gap on the k-mesh. They aren't statistical, and leave out the method's own error."}, "search": ["the learned potential PET-MAD, with D3's dispersion, relaxed 120 placings of 6 pairs of endings, and has a work of separation of 3.80 J/m² for this one", "BiNbO₄ ends, before relaxing and in one cell of its face, in O, O at 0.3 Å, Nb at 0.8 Å, O₂ at 1.2 Å (the cut goes through a plane of NbO₂, and leaves it partly filled, with O)", "Ta₂C ends, before relaxing and in one cell of its face, in Ta, C at 0.9 Å, Ta at 1.8 Å, Ta at 2.7 Å"], "other_endings": ["in the same DFT with BiNbO₄ ending in O, O at 0.6 Å, O at 0.9 Å, Nb at 1.4 Å (the cut goes through a plane of O₂, and leaves it partly filled, with O) and Ta₂C ending in Ta, Ta at 0.9 Å, C at 1.8 Å, Ta at 2.7 Å, which ranks 0.09 J/m² behind: electron barrier 0.76 eV, hole barrier 3.26 eV, dipole +0.19 eV and work of separation 3.75 J/m², with a bare ionisation energy of 7.46 eV for BiNbO₄, a bare work function of 4.39 eV for Ta₂C and Ta–O nearest across (its joined cell's furthest atom, of O, moved 2.45 Å; less sure, for a rearranged joined cell and the start of a reaction or of mixing)", "in the same DFT with Ta₂C ending in Ta, Ta at 0.9 Å, C at 1.8 Å, Ta at 2.7 Å, which ranks 0.17 J/m² behind: electron barrier 0.63 eV, hole barrier 3.40 eV, dipole −0.38 eV and work of separation 3.83 J/m², with a bare work function of 4.39 eV for Ta₂C and Ta–O nearest across (its joined cell's furthest atom, of O, moved 1.76 Å; less sure, for a rearranged joined cell, a rearranged bare slab and the start of a reaction or of mixing)", "another pair of endings ties with the first, in this ranking or in the potential's alone, so its values could have come first"], "bonding": "shortest distance across 1.92 Å (Ta–O, the film's atom first); contacts within 1.17 times their covalent radii and 0.7 Å of both atoms' shortest: Ta–O 13.9 per nm² at 1.92–2.34 Å, C–Nb 1.5 per nm² at 2.15 Å, C–Bi 1.5 per nm² at 2.52 Å, Ta–Bi 1.5 per nm² at 3.09 Å", "structure": {"cell_A": [[4.98, 0.0, 0.0], [0.0, 12.981, 0.0], [0.0, 0.0, 48.0]], "symbols": "O O Nb O O Bi Bi O O Nb O O O O Nb O O Bi Bi O O Nb O O O O Nb O O Bi Bi O O Nb O O O O Nb O O Bi Bi O O Nb O O O O Nb O O Bi Bi O O Nb O O O O Nb O O Bi Bi O O Nb O O O O Nb O O Bi Bi O O Nb O O O O Nb O O Bi Bi O O Nb O O Ta C Ta Ta C Ta Ta C Ta Ta C Ta Ta C Ta Ta C Ta Ta C Ta Ta C Ta Ta C Ta Ta C Ta Ta C Ta Ta C Ta Ta C Ta Ta C Ta Ta C Ta Ta C Ta Ta C Ta Ta C Ta Ta C Ta Ta C Ta", "substrate_atoms": 96, "positions_from_the_learned_potential_A": [[2.7, 7.81, 7.23], [1.85, 5.0, 7.42], [1.76, 6.74, 8.25], [4.89, 0.91, 9.02], [0.61, 11.08, 8.61], [4.02, 9.76, 8.99], [1.32, 3.37, 8.65], [0.52, 7.92, 9.14], [0.31, 5.02, 9.55], [0.98, 12.61, 9.71], [2.84, 6.51, 9.77], [2.35, 0.94, 9.85], [2.9, 3.64, 10.01], [2.86, 11.16, 10.37], [3.86, 5.18, 10.77], [0.18, 12.51, 11.38], [4.7, 9.6, 11.08], [1.15, 8.13, 11.48], [3.66, 1.55, 11.31], [4.57, 6.67, 11.82], [4.83, 3.9, 11.95], [3.67, 11.02, 12.19], [2.43, 5.12, 12.33], [2.91, 12.76, 12.63], [2.01, 2.26, 12.7], [2.46, 9.81, 12.94], [1.24, 3.97, 13.21], [0.02, 11.03, 13.56], [0.42, 8.29, 13.63], [3.86, 6.84, 13.98], [1.37, 0.35, 13.98], [0.42, 5.38, 14.33], [0.02, 2.64, 14.41], [1.24, 9.71, 14.76], [2.47, 3.84, 15.0], [2.07, 11.46, 15.18], [2.91, 0.97, 15.34], [2.51, 8.59, 15.53], [3.73, 2.72, 15.76], [4.96, 9.79, 16.11], [4.56, 7.05, 16.19], [1.12, 5.59, 16.54], [3.61, 12.08, 16.54], [4.56, 4.14, 16.89], [4.96, 1.4, 16.96], [3.73, 8.46, 17.31], [2.51, 2.6, 17.55], [2.91, 10.22, 17.73], [2.07, 12.71, 17.9], [2.47, 7.34, 18.08], [1.24, 1.48, 18.32], [0.02, 8.55, 18.67], [0.42, 5.8, 18.74], [3.86, 4.35, 19.09], [1.37, 10.84, 19.09], [0.42, 2.9, 19.44], [0.02, 0.15, 19.52], [1.24, 7.22, 19.86], [2.47, 1.36, 20.1], [2.07, 8.98, 20.29], [2.91, 11.46, 20.45], [2.51, 6.1, 20.63], [3.73, 0.24, 20.87], [4.96, 7.3, 21.22], [4.56, 4.56, 21.3], [1.12, 3.11, 21.64], [3.61, 9.6, 21.64], [4.56, 1.65, 22.0], [4.96, 11.89, 22.07], [3.7, 5.95, 22.38], [2.53, 0.18, 22.73], [2.93, 7.73, 22.85], [2.09, 10.22, 22.98], [2.43, 4.86, 23.2], [1.27, 11.94, 23.37], [4.98, 6.02, 23.75], [0.44, 3.28, 23.93], [3.91, 1.75, 24.18], [1.36, 8.19, 24.17], [0.35, 0.23, 24.64], [4.91, 10.5, 24.34], [1.21, 4.8, 24.97], [2.35, 11.65, 25.18], [2.01, 6.48, 25.34], [2.83, 9.03, 25.7], [2.54, 3.73, 25.77], [3.85, 10.61, 25.8], [0.05, 4.9, 26.62], [4.62, 2.15, 26.98], [1.92, 0.39, 26.55], [2.81, 7.49, 27.49], [3.86, 12.15, 27.09], [0.28, 10.03, 27.21], [3.54, 3.72, 27.52], [2.17, 5.0, 28.35], [2.22, 2.32, 28.33], [2.88, 2.15, 40.77], [4.1, 3.77, 40.23], [0.33, 2.14, 39.32], [2.84, 3.77, 38.33], [4.16, 2.14, 37.52], [0.41, 0.52, 36.65], [2.89, 2.16, 35.75], [4.15, 3.76, 34.86], [0.43, 2.12, 33.98], [2.92, 3.75, 33.07], [4.17, 2.12, 32.21], [0.43, 0.48, 31.38], [2.96, 2.11, 30.37], [4.4, 3.74, 29.5], [0.4, 1.86, 28.79], [2.88, 11.88, 40.77], [4.1, 0.52, 40.23], [0.33, 11.88, 39.32], [2.84, 0.53, 38.33], [4.16, 11.88, 37.52], [0.41, 10.25, 36.65], [2.89, 11.89, 35.75], [4.15, 0.51, 34.86], [0.43, 11.85, 33.98], [2.89, 0.54, 33.11], [4.1, 11.86, 32.23], [0.4, 10.25, 31.37], [2.87, 11.86, 30.52], [4.04, 0.41, 29.61], [0.07, 11.8, 28.64], [2.88, 8.64, 40.77], [4.1, 10.26, 40.23], [0.33, 8.63, 39.32], [2.84, 10.26, 38.33], [4.16, 8.63, 37.52], [0.41, 7.01, 36.65], [2.89, 8.65, 35.75], [4.15, 10.25, 34.86], [0.43, 8.61, 33.98], [2.87, 10.24, 33.13], [4.12, 8.62, 32.24], [0.43, 6.99, 31.38], [2.88, 8.65, 30.48], [3.99, 10.26, 29.64], [0.26, 8.74, 28.78], [2.88, 5.39, 40.77], [4.1, 7.01, 40.23], [0.33, 5.39, 39.32], [2.84, 7.02, 38.33], [4.16, 5.39, 37.52], [0.41, 3.76, 36.65], [2.89, 5.4, 35.75], [4.15, 7.0, 34.86], [0.43, 5.36, 33.98], [2.89, 6.97, 33.1], [4.16, 5.37, 32.2], [0.44, 3.75, 31.33], [2.94, 5.36, 30.35], [4.11, 7.06, 29.63], [0.34, 5.58, 28.63]], "relaxed_positions_A": [[2.7, 7.81, 7.23], [1.85, 5.0, 7.42], [1.76, 6.74, 8.25], [4.89, 0.91, 9.02], [0.61, 11.08, 8.61], [4.02, 9.76, 8.99], [1.32, 3.37, 8.65], [0.52, 7.92, 9.14], [0.31, 5.02, 9.55], [0.98, 12.61, 9.71], [2.84, 6.51, 9.77], [2.35, 0.94, 9.85], [2.9, 3.64, 10.01], [2.86, 11.16, 10.37], [3.86, 5.18, 10.77], [0.18, 12.51, 11.38], [4.7, 9.6, 11.08], [1.15, 8.13, 11.48], [3.66, 1.55, 11.31], [4.57, 6.67, 11.82], [4.83, 3.9, 11.95], [3.67, 11.02, 12.19], [2.43, 5.12, 12.33], [2.91, 12.76, 12.63], [2.01, 2.26, 12.7], [2.46, 9.81, 12.94], [1.24, 3.97, 13.21], [0.02, 11.03, 13.56], [0.42, 8.29, 13.63], [3.86, 6.84, 13.98], [1.37, 0.35, 13.98], [0.42, 5.38, 14.33], [0.02, 2.64, 14.41], [1.24, 9.71, 14.76], [2.47, 3.84, 15.0], [2.07, 11.46, 15.18], [2.91, 0.97, 15.34], [2.51, 8.59, 15.53], [3.73, 2.72, 15.76], [4.96, 9.79, 16.11], [4.56, 7.05, 16.19], [1.12, 5.59, 16.54], [3.61, 12.08, 16.54], [4.56, 4.14, 16.89], [4.96, 1.4, 16.96], [3.73, 8.46, 17.31], [2.51, 2.6, 17.55], [2.91, 10.22, 17.73], [2.07, 12.71, 17.9], [2.47, 7.34, 18.08], [1.24, 1.48, 18.32], [0.02, 8.55, 18.67], [0.42, 5.8, 18.74], [3.86, 4.35, 19.09], [1.37, 10.84, 19.09], [0.42, 2.9, 19.44], [0.02, 0.15, 19.52], [1.24, 7.22, 19.86], [2.47, 1.36, 20.1], [2.07, 8.98, 20.29], [2.91, 11.46, 20.45], [2.51, 6.1, 20.63], [3.73, 0.24, 20.87], [4.96, 7.3, 21.22], [4.56, 4.56, 21.3], [1.12, 3.11, 21.64], [3.61, 9.6, 21.64], [4.56, 1.65, 22.0], [4.96, 11.89, 22.07], [3.7, 5.95, 22.41], [2.52, 0.17, 22.7], [2.93, 7.73, 22.84], [2.08, 10.22, 22.96], [2.42, 4.85, 23.18], [1.27, 11.95, 23.39], [4.95, 5.98, 23.78], [0.48, 3.27, 23.93], [3.94, 1.76, 24.21], [1.38, 8.21, 24.18], [0.37, 0.25, 24.63], [4.91, 10.49, 24.34], [1.24, 4.8, 25.0], [2.37, 11.65, 25.16], [2.03, 6.46, 25.29], [2.81, 9.03, 25.66], [2.55, 3.72, 25.79], [3.86, 10.58, 25.81], [0.04, 4.96, 26.63], [4.65, 2.13, 26.98], [1.99, 0.37, 26.6], [2.76, 7.57, 27.6], [3.87, 12.11, 27.1], [0.27, 9.97, 27.18], [3.62, 3.71, 27.53], [2.23, 4.95, 28.35], [2.28, 2.26, 28.34], [2.95, 2.13, 40.8], [4.17, 3.75, 40.27], [0.4, 2.13, 39.36], [2.92, 3.75, 38.37], [4.23, 2.13, 37.56], [0.49, 0.5, 36.69], [2.97, 2.14, 35.78], [4.23, 3.74, 34.9], [0.5, 2.1, 34.02], [2.99, 3.74, 33.11], [4.23, 2.1, 32.25], [0.5, 0.45, 31.41], [2.99, 2.07, 30.43], [4.42, 3.7, 29.52], [0.47, 1.89, 28.84], [2.95, 11.87, 40.8], [4.17, 0.51, 40.27], [0.4, 11.86, 39.36], [2.92, 0.51, 38.37], [4.23, 11.86, 37.56], [0.49, 10.23, 36.69], [2.97, 11.87, 35.78], [4.23, 0.49, 34.9], [0.5, 11.83, 34.02], [2.96, 0.51, 33.15], [4.19, 11.84, 32.28], [0.47, 10.23, 31.39], [2.94, 11.87, 30.55], [4.11, 0.42, 29.63], [0.11, 11.79, 28.64], [2.95, 8.62, 40.8], [4.17, 10.24, 40.27], [0.4, 8.62, 39.36], [2.92, 10.25, 38.37], [4.23, 8.62, 37.56], [0.49, 6.99, 36.69], [2.97, 8.63, 35.78], [4.23, 10.23, 34.9], [0.5, 8.59, 34.02], [2.96, 10.22, 33.16], [4.19, 8.6, 32.26], [0.48, 6.98, 31.41], [2.91, 8.64, 30.49], [4.06, 10.27, 29.68], [0.28, 8.74, 28.78], [2.95, 5.38, 40.8], [4.17, 7.0, 40.27], [0.4, 5.37, 39.36], [2.92, 7.0, 38.37], [4.23, 5.37, 37.56], [0.49, 3.74, 36.69], [2.97, 5.38, 35.78], [4.23, 6.98, 34.9], [0.5, 5.34, 34.02], [2.96, 6.97, 33.12], [4.22, 5.36, 32.22], [0.49, 3.73, 31.35], [2.99, 5.33, 30.37], [4.15, 7.02, 29.63], [0.43, 5.55, 28.67]], "largest_force_eV_per_A": 0.019}, "notes_on_the_results": {"warnings": ["BiNbO₄'s bare levels, and so the dipole, are those of its partly filled plane, and may be far from a real surface's. So may the line-up, where the crystals hardly bond.", "The joined cell has rearranged, moving an atom of Bi in BiNbO₄ by 1.3 Å, and another search could end elsewhere.", "The crystals have begun to react or mix, and the values include that. These atoms have lost at least half of their shortest bonds to their own crystal, and are bonded to the other: 1 O of BiNbO₄ (from Bi to Ta).", "Alone, the slab of BiNbO₄ has rearranged, moving an atom of O by 1.8 Å. Its bare levels are that slab's, and the work is measured against it.", "The comparison with measurements had no search of the whole zone, and took every spin–orbit shift from r²SCAN, so it doesn't test how the edges of BiNbO₄ are found here."]}, "run_times": ["structure search with the learned potential PET-MAD and D3 (156 atoms): 868 s on 16 vCPUs (AMD EPYC).", "r²SCAN+rVV10 potentials and edges of a bulk crystal in our DFT code (24 atoms): 6 s on 16 vCPUs (AMD EPYC).", "HSE06 band edges of a bulk crystal in our DFT code (24 atoms): 8 s on 60 vCPUs (AMD EPYC).", "r²SCAN+rVV10 relaxation of a slab in our DFT code, 7 runs (60 to 156 atoms): 66 to 1,101 s each on 16 vCPUs (AMD EPYC, Intel Xeon).", "r²SCAN+rVV10 single point of a slab in our DFT code, 3 runs (156 atoms): 249 to 288 s each on 60 vCPUs (AMD EPYC).", "r²SCAN+rVV10 single point of a slab in our DFT code, 4 runs (60 to 96 atoms): 88 to 177 s each on 16 vCPUs (AMD EPYC, Intel Xeon).", "HSE06 band edges of BiNbO₄, at listed points and over the zone, in our DFT code (24 atoms): 23 s on 16 vCPUs (Intel Xeon).", "HSE06 band edges of BiNbO₄ over the zone, without and with spin–orbit coupling, each started from r²SCAN, in our DFT code (24 atoms): 399 s on 16 vCPUs (Intel Xeon)."]}